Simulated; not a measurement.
{"series": "The 180° wall on (10-10), the zigzag inversion boundary IDB*, in AlN with about 33% of its Al replaced, in arrangement 3", "what_changes": "the guests", "about": "These values are gathered from the members' own records, and the series may have further members that aren't given here. A pair of members is compared in the methods that have both. The methods disagree on it if two put it in opposite orders, each by more than any stated margin, and it's otherwise too close to tell if one is within that margin. Signs are counted likewise. A percentage is null where the mean size is within the margin. Agreement between methods doesn't show that they're right.", "quantities": [{"quantity": "the wall's energy, in mJ/m²", "methods_and_checks": ["Plane-wave PAW DFT at 0 K in the DFT code. The structures are r²SCAN+rVV10's, and the other methods are single points on those, scaled to their own lattices. No directly measured wall energy was found to check these against."], "members": [{"member": "Ga", "r²SCAN+rVV10": 297.0, "r²SCAN": 283.0, "PBEsol": 286.0, "LDA": 302.0, "HSE06": 281.0}, {"member": "Sc", "r²SCAN+rVV10": 213.0, "r²SCAN": 204.0, "PBEsol": 195.0, "LDA": 206.0, "HSE06": 201.0}, {"member": "Y", "r²SCAN+rVV10": 201.0, "r²SCAN": 192.0, "PBEsol": 183.0, "LDA": 196.0, "HSE06": 187.0}], "agreement": {"margin": 10.0, "all methods": {"on_each_member's_sign": {"agree": 3, "disagree": 0}, "on_each_pair's_order": {"agree": 2, "disagree": 0, "too_close_to_tell": 1}}, "r²SCAN against r²SCAN+rVV10": {"on_each_member's_sign": {"agree": 3, "disagree": 0}, "on_each_pair's_order": {"agree": 3, "disagree": 0}, "mean_difference": -10.7, "mean_absolute_difference_as_percent_of_the_mean_size": 4.5, "mean_absolute_difference_in_changes_between_members_as_percent_of_their_mean_size": 5.2}, "PBEsol against r²SCAN+rVV10": {"on_each_member's_sign": {"agree": 3, "disagree": 0}, "on_each_pair's_order": {"agree": 3, "disagree": 0}, "mean_difference": -15.7, "mean_absolute_difference_as_percent_of_the_mean_size": 6.6, "mean_absolute_difference_in_changes_between_members_as_percent_of_their_mean_size": 7.3}, "LDA against r²SCAN+rVV10": {"on_each_member's_sign": {"agree": 3, "disagree": 0}, "on_each_pair's_order": {"agree": 2, "disagree": 0, "too_close_to_tell": 1}, "mean_difference": -2.33, "mean_absolute_difference_as_percent_of_the_mean_size": 2.4, "mean_absolute_difference_in_changes_between_members_as_percent_of_their_mean_size": 12.5}, "HSE06 against r²SCAN+rVV10": {"on_each_member's_sign": {"agree": 3, "disagree": 0}, "on_each_pair's_order": {"agree": 3, "disagree": 0}, "mean_difference": -14.0, "mean_absolute_difference_as_percent_of_the_mean_size": 5.9, "mean_absolute_difference_in_changes_between_members_as_percent_of_their_mean_size": 4.2}}}, {"quantity": "the mean barrier to one step of the wall, in mJ/m²", "methods_and_checks": ["Plane-wave PAW DFT at 0 K in the DFT code. The structures are r²SCAN+rVV10's, and the other methods are single points on those, scaled to their own lattices. These barriers are for a periodic cell, and none has been checked against a measurement. In AlN eight defects' effects on one changed by 100% of their mean size, on average, in a cell of twice the area. The wall was held flat, so that all the rows of atoms in one plane reverse together. A wall that moves row by row meets lower barriers."], "members": [{"member": "Ga", "r²SCAN+rVV10": 566.0, "r²SCAN": 565.0, "PBEsol": 523.0, "LDA": 550.0, "HSE06": 562.0}, {"member": "Sc", "r²SCAN+rVV10": 311.0, "r²SCAN": 312.0, "PBEsol": 280.0, "LDA": 294.0, "HSE06": 306.0}, {"member": "Y", "r²SCAN+rVV10": 293.0, "r²SCAN": 292.0, "PBEsol": 264.0, "LDA": 278.0, "HSE06": 287.0}], "agreement": {"margin": 10.0, "all methods": {"on_each_member's_sign": {"agree": 3, "disagree": 0}, "on_each_pair's_order": {"agree": 3, "disagree": 0}}, "r²SCAN against r²SCAN+rVV10": {"on_each_member's_sign": {"agree": 3, "disagree": 0}, "on_each_pair's_order": {"agree": 3, "disagree": 0}, "mean_difference": -0.333, "mean_absolute_difference_as_percent_of_the_mean_size": 0.3, "mean_absolute_difference_in_changes_between_members_as_percent_of_their_mean_size": 0.7}, "PBEsol against r²SCAN+rVV10": {"on_each_member's_sign": {"agree": 3, "disagree": 0}, "on_each_pair's_order": {"agree": 3, "disagree": 0}, "mean_difference": -34.3, "mean_absolute_difference_as_percent_of_the_mean_size": 8.8, "mean_absolute_difference_in_changes_between_members_as_percent_of_their_mean_size": 5.1}, "LDA against r²SCAN+rVV10": {"on_each_member's_sign": {"agree": 3, "disagree": 0}, "on_each_pair's_order": {"agree": 3, "disagree": 0}, "mean_difference": -16.0, "mean_absolute_difference_as_percent_of_the_mean_size": 4.1, "mean_absolute_difference_in_changes_between_members_as_percent_of_their_mean_size": 0.7}, "HSE06 against r²SCAN+rVV10": {"on_each_member's_sign": {"agree": 3, "disagree": 0}, "on_each_pair's_order": {"agree": 3, "disagree": 0}, "mean_difference": -5.0, "mean_absolute_difference_as_percent_of_the_mean_size": 1.3, "mean_absolute_difference_in_changes_between_members_as_percent_of_their_mean_size": 0.7}}}]}